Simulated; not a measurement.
{"formula": "Ag2SiTe3", "space_group": "P2_1/c", "property": "band gap", "method": {"name": "HSE06, without phonons or spin–orbit coupling, but for the values that name the coupling", "program": "dft", "known_error": "In our tests on 80 compounds of Cu or Ag, HSE06 missed the measured gap by 0.35 eV on average, and was usually too narrow."}, "notes": ["HSE06's band edges were sought on its k-mesh, at points where the ground state's bands lie at or near their edges, and where its own levels pointed to a narrower gap. So a place that symmetry doesn't fix is usually taken from those bands, and is only rough.", "The change that spin–orbit coupling makes to the gap is from HSE06 made self-consistent with it.", "Coordinates of k are in the reciprocal axes of the conventional cell."], "values": {"band_gap_eV": 1.18, "gap_type": "indirect", "valence_top_at": "zone-boundary point k = (0.5, 0, 0)", "conduction_bottom_at": "near k = (0.33, 0.31, −0.33)", "least_direct_gap_eV": 1.35, "least_direct_gap_at": "near k = (0.39, 0.35, −0.32)", "band_gap_with_spin_orbit_eV": 1.02, "least_direct_gap_with_spin_orbit_eV": 1.33}, "structure": {"cell": {"a": 7.189, "b": 7.322, "c": 14.756, "beta": 117.59}, "sites": [["Ag", "4e", 0.0135, 0.1513, 0.3485], ["Ag", "4e", 0.2556, 0.5444, 0.763], ["Si", "4e", 0.3373, 0.6533, 0.5019], ["Te", "4e", 0.0153, 0.7381, 0.8479], ["Te", "4e", 0.3362, 0.1955, 0.0232], ["Te", "4e", 0.3885, 0.6933, 0.1614]], "relaxed_in": "r²SCAN+rVV10", "starting_structure": "a guess, made by putting other elements into another crystal's structure, and relaxing or resizing it with learned potentials"}, "ground_state": {"method": "r²SCAN+rVV10", "program": "dft", "energy_above_hull_meV_per_atom": 15, "band_gap_eV": 0.76, "band_gap_with_spin_orbit_eV": 0.66, "magnetic_order": "none"}, "run_times": {"this_property": ["HSE06 single point with band energies (24 atoms, 18 k-points, bands at 9 k-points): 60 s on 32 vCPUs (AMD EPYC).", "HSE06 single point with band energies (24 atoms, 8 k-points, bands at 3 k-points): 53 s on 16 vCPUs (AMD EPYC).", "HSE06 single point (24 atoms, 18 k-points): 39 s on 32 vCPUs (AMD EPYC).", "HSE06+SOC single point with band energies (24 atoms, 8 k-points, bands at 3 k-points): 3.7 min on 32 vCPUs (AMD EPYC).", "Together these used 3.1 vCPU-hours."]}}